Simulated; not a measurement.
{"formula": "YRhGa3", "space_group": "Pm-3m", "property": "plasma frequency and Fermi velocity", "method": {"name": "r²SCAN", "program": "The DFT code and BoltzTraP2 26.3.1", "known_error": "In our tests on 28 metals, its plasma frequencies missed the measured ones by 13% in the median and were mostly too high, most of all in the magnets Fe and FeSn, at 1.7 and 2.6 times the measured."}, "notes": ["BoltzTraP2 interpolated the bands from 91 irreducible k-points. The sums over the Fermi surface are at 300 K, without spin–orbit coupling. The plasma frequency is Drude's, unscreened. All electrons are taken to have one mean free path λ, which isn't calculated. Correlations that make electrons heavier are left out."], "structure": {"cell": {"a": 6.39}, "sites": [["Y", "3c", 0, 0.5, 0.5], ["Rh", "3d", 0.5, 0, 0], ["Ga", "1b", 0.5, 0.5, 0.5], ["Ga", "8g", 0.2095, 0.2095, 0.2095]], "relaxed_in": "r²SCAN", "starting_structure": "a guess, made by putting other elements into a known structure and scaling its cell"}, "values": {"plasma_frequency_eV": 3.24, "rms_fermi_velocity_1e5_m_per_s": 4.0, "resistivity_times_mean_free_path_1e-16_ohm_m2": 21.0}, "ground_state": {"method": "r²SCAN", "program": "dft", "energy_above_hull_meV_per_atom": 42, "magnetic_order": "none"}, "notes_on_the_results": {"notes": ["On their own k-mesh, these sums have 0.44 states per eV and atom at the Fermi level."]}, "run_times": {"this_property": ["r²SCAN single point with band energies (15 atoms, 256 k-points, bands at 20 k-points): 19 s on 4 vCPUs (Intel Xeon).", "r²SCAN single point with band energies, 4 runs (15 atoms, 256 k-points): from 9 s (bands at 44 k-points) to 37 s (bands at 320 k-points) on 16 vCPUs, summing to 85 s.", "BoltzTraP2, band interpolation and Boltzmann transport, 3 runs (15 atoms, 5 bands): from 4 s (44 irreducible k-points) to 6 s (20 irreducible k-points) on 4 vCPUs (Intel Xeon), summing to 14 s.", "Together these used 25 vCPU-minutes."]}}